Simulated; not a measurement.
{"formula": "Ca2AuSn3", "space_group": "Fmmm", "property": "orbital make-up of the electronic states", "method": {"name": "r²SCAN, with Löwdin's projections of the states", "program": "our DFT code", "known_error": "In our tests on 61 crystals, our DFT code and VASP agreed within 0.05 eV on a centre and 1 point on a share nine times in ten, but another choice of orbitals often changes a share by 10 to 60% of itself, and typically moves a centre by 0.1 eV, or by 0.3 for an early metal's d and 0.7 for a metal's p."}, "notes": ["Our DFT code projects the states on free atoms' orbitals, made orthogonal by Löwdin's method, and our own script averages over energy, so counts and shares are approximate.", "A shell's centre is the mean energy of the middle 80% of its filled states, over all its element's atoms, and its marks are the means around their 10% and 90% points. Its count includes its share of the bonds, so a formally empty shell has one too.", "Energies are from the Fermi level, and states are counted down to −12 eV, or −17 for Sn 5s and Sn 5p. A shell may have gaps between its marks, so its centre is a mean and needn't be a level. Weight in a distant band can pull a mark far out, and the centre too.", "Densities of states are of both spins, and are converged to about 5%, except beside narrow peaks and in dips. Those at the Fermi level are averaged over about 0.1 eV, so beside a steep edge they take in its tail.", "The rest of the states lies in shells that aren't named, such as most elements' outer s, or in no orbital, as between the atoms. Most metals' empty p shells aren't projected on, so their neighbours' counts and shares take in part of that weight.", "The empty d shell of Ca is projected on for the shares, and not for the counts.", "The d shell of Ca is wide enough to take in part of the neighbours' states, so its weight at the Fermi level can be too high.", "These states are calculated without spin–orbit coupling, which would split Au 5d and Sn 5p."], "structure": {"cell": {"a": 8.889, "b": 9.345, "c": 16.175}, "sites": [["Ca", "8f", 0.25, 0.25, 0.25], ["Ca", "8g", 0.2503, 0, 0], ["Au", "8i", 0, 0, 0.3339], ["Sn", "8i", 0, 0, 0.1714], ["Sn", "16m", 0, 0.244, 0.4148]], "relaxed_in": "r²SCAN", "starting_structure": "a guess, made by putting other elements into a known structure and scaling its cell"}, "values": {"filled_shells": {"Au 5d": {"electrons_per_atom": 9.7, "centre_eV": -5.19, "lower_mark_eV": -6.2, "upper_mark_eV": -4.2}, "Sn 5s": {"electrons_per_atom": 1.5, "centre_eV": -8.04, "lower_mark_eV": -10.1, "upper_mark_eV": -3.3}, "Sn 5p": {"electrons_per_atom": 3.4, "centre_eV": -2.91, "lower_mark_eV": -6.8, "upper_mark_eV": -0.7}}, "states_at_the_fermi_level_per_eV_per_atom": 0.31, "mean_states_per_eV_per_atom_in_ranges_from_the_fermi_level": {"−1.5 to 0 eV": 0.36, "−0.3 to 0 eV": 0.3, "0 to 0.3 eV": 0.33, "0 to 1.5 eV": 0.44}, "shares_at_the_fermi_level_percent": {"Sn 5p": 44, "Ca 3d": 35, "Sn 5s": 6, "Au 5d": 3, "the rest": 12}, "states_at_the_fermi_level_per_eV_per_atom_of_its_element": {"Ca 3d": 0.33, "Au 5d": 0.06, "Sn 5s": 0.037, "Sn 5p": 0.28}}, "ground_state": {"method": "r²SCAN", "program": "our DFT code", "energy_above_hull_meV_per_atom": 115, "magnetic_order": "none"}, "notes_on_the_results": {"notes": ["Within 1.5 eV of the Fermi level the density of states, per eV and atom and averaged over about 0.1 eV, is highest (0.58) at +1.10 eV. Within 1.5 eV of the Fermi level it is lowest (0.29) at −0.05 eV."]}, "run_times": {"this_property": ["Our DFT code, r²SCAN single point with density of states, 2 runs (12 atoms, 6×6×6 k-mesh, 11×11×11 k-mesh for the density of states): 37 to 45 s each on 16 vCPUs (AMD EPYC).", "Of these, the runs added for the analysis of the shells (methods run: r²SCAN) used 9.9 vCPU-minutes.", "Of these, the runs added for the analysis of the Fermi level (methods run: r²SCAN) used 12 vCPU-minutes.", "A calculation may also rest on runs that weren't added for it."]}}